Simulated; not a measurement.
{"material": "Pnma PtGe(101) on Pm-3m Ca₃PN(110)", "family": "metals on semiconductors and insulators", "design": {"substrate": "Ca3PN", "film": "PtGe", "fit": 1}, "method": "One abrupt interface between two stoichiometric slabs in vacuum, at 0 K, with the film strained to the substrate. Indices are on the axes of each space group's standard setting. Each crystal was relaxed beforehand in r²SCAN+rVV10 in VASP. The learned potential PET-MAD ranked its faces and endings, and with D3 chose the arrangement, and but for magnetic metals and some other magnets set the film's thinning and inner displacements and each slab's far face, which DFT holds as they are. r²SCAN+rVV10 in our DFT code (PAW, 480 eV, dipole correction) relaxed up to 6 Å on each side of the interface, and the same atoms of each slab alone, for up to three pairs of endings. The values are those of the pair with the highest work of separation less the cost of its two cuts, which is the potential's less what the bare slabs gain in DFT. Band edges are those of the unstrained bulk crystals in HSE06, plus any spin–orbit shift from r²SCAN in VASP, lined up by the atoms' potentials in each slab's middle, and followed to the interface along any field there.", "check_against_measurements": {"summary": "The barriers were compared with published measurements on 249 pairs, whatever face was measured and with a pair's two barriers related by its measured gap, and were 0.45 eV off for electrons and 0.53 for holes (root mean square), with the largest misses on wide gaps. Their differences between two substrates under one metal beat predicting none, though for electrons only narrowly without the gaps of over 5 eV, but those between two metals on one substrate didn't: they were 0.44 eV off against 0.38, though 70% of those measured at 0.2 eV or more had the right sign. The works were compared with those of 62 pairs, mostly from liquid drops on ceramics or glass and then raised by 28% (the median by which the solid metals' calculated surface energies exceed their liquids' measured surface tensions), and were 0.76 J/m² too high on average, most of all on nitrides, SiC and diamond, and their differences were worse than predicting none (1.04 against 0.54 J/m²). The dipole is unchecked. Where two metals' barriers were calculated to differ by 0.65 eV or more, the measured difference was typically a third of that, so a ranking of metals is the calculation's, and may not hold in real contacts. The 25 electron barriers that were calculated at 0.6 eV or less, with 1.5 eV or more for holes, were 0.5 eV too low on average. About a fifth of the library was added after this comparison: most of its magnets, ordered alloys and semimetals, every crystal of over 24 atoms, and those with Pr, Nd or a noble gas. Eleven electron barriers with those metals, seven of them Cr's, were then 0.77 eV off, or 0.43 without Cr on BN, which was 2.2 eV too low. Three more were stopped unfinished.", "properties": {"electron barrier": {"bar": "missed, with an error in a change of substrate of 0.63 eV, against a bar of 0.40 and 1.31 for predicting no change", "least_change_taken_as_resolved": "0.65 eV"}, "hole barrier": {"bar": "missed, with an error in a change of substrate of 0.80 eV, against a bar of 0.40 and 1.71 for predicting no change", "least_change_taken_as_resolved": "0.8 eV"}}, "failed": {"a barrier's change between two metals on one substrate": "an error of 0.44 eV, against a bar of 0.40 and 0.38 for predicting no change", "work of separation": "an error in a change of 1.04 J/m², against a bar of 0.45 and 0.54 for predicting no change"}}, "known_limit": "Against measurements of liquid metals on crystals with a gap, this method's works of separation did worse than predicting no change. They are those of ideal, clean faces, and can be many times the measured ones, above all on diamond, SiC and nitrides.", "warnings": ["Nothing tests how far the two crystals would react in time, or whether this interface could be grown. Other faces, endings or oxygen contents can give very different values."], "caution": "Some of these results are doubtful; see the notes after them.", "substrate": {"formula": "Ca3PN", "space_group": "Pm-3m", "lattice_lengths_A": [4.697, 4.697, 4.697], "face": "(110)", "cells_in_the_ending": 1, "outer_planes_before_relaxing": "Ca, CaPN at 1.7 Å (the cut goes through a plane of Ca₂, and leaves it partly filled, with Ca)", "on_the_relaxed_bare_face": "each element's outermost atom lies at a depth of 0.0 Å for Ca, 1.0 Å for N and 1.3 Å for P", "hse06_gap_eV": 1.62, "r2scan_rvv10_gap_without_spin_orbit_coupling_eV": 1.11, "spin_orbit_coupling_included": false, "bare_ionisation_energy_eV": 2.2, "bare_electron_affinity_eV": 0.58}, "film": {"formula": "PtGe", "space_group": "Pnma", "lattice_lengths_A": [5.757, 3.713, 6.092], "face": "(101)", "cells_in_the_ending": 1, "outer_planes_before_relaxing": "Pt₂Ge, Ge at 0.9 Å, Ge at 1.7 Å, Pt₂Ge at 2.5 Å", "on_the_relaxed_bare_face": "each element's outermost atom lies at a depth of 0.0 Å for Ge and 0.3 Å for Pt", "note": "The lattice lengths are the unstrained crystal's, and the bare levels the strained film's.", "bare_work_function_eV": 4.98}, "fit": "3 cells of PtGe(101) on 3 of Ca₃PN(110), with [10-1] along [1-11], in 93.6 Å² and 177 atoms; the film is strained by +3.3% and −2.9% in the plane and −0.6% along its normal", "values": {"electron_barrier_eV": 1.43, "hole_barrier_eV": 0.18, "work_of_separation_J_per_m2": 1.8, "shortest_distance_across_A": 1.82, "interface_dipole_eV": 2.96}, "standard_errors": {"work_of_separation_J_per_m2": 0.04, "electron_barrier_eV": 0.24, "hole_barrier_eV": 0.24, "interface_dipole_eV": 0.27, "shortest_distance_across_A": 0.03}, "definitions": {"electron_barrier_eV": "The substrate's conduction edge less the Fermi level.", "hole_barrier_eV": "The Fermi level less the substrate's valence edge.", "work_of_separation_J_per_m2": "The energy to part the interface into two relaxed slabs, with the film still strained.", "shortest_distance_across_A": "The shortest distance between an atom of the substrate and one of the film.", "interface_dipole_eV": "How far joining raises the film's levels against the substrate's, from where a common vacuum level puts them.", "standard_errors": "Rough allowances for tied endings, a field in a slab, charge in r²SCAN's bands or a semimetal's gap on the k-mesh. They aren't statistical, and leave out the method's own error."}, "search": ["the learned potential PET-MAD, with D3's dispersion, relaxed 64 placings of 2 pairs of endings, and has a work of separation of 1.88 J/m² for this one", "Ca₃PN ends, before relaxing and in one cell of its face, in Ca, CaPN at 1.7 Å (the cut goes through a plane of Ca₂, and leaves it partly filled, with Ca)", "PtGe ends, before relaxing and in one cell of its face, in Pt₂Ge, Ge at 0.9 Å, Ge at 1.7 Å, Pt₂Ge at 2.5 Å"], "other_endings": ["in the same DFT with PtGe ending in Ge, Pt₂Ge at 0.8 Å, Pt₂Ge at 2.5 Å, which ranks 0.02 J/m² behind: electron barrier 1.18 eV, hole barrier 0.44 eV, dipole +3.32 eV and work of separation 1.72 J/m², with a bare work function of 5.08 eV for PtGe and Ge–N nearest across (its joined cell's furthest atom, of Ge, moved 1.55 Å; less sure, for states deep in a bare slab's gap and a rearranged joined cell)", "another pair of endings ties with the first, in this ranking or in the potential's alone, so its values could have come first"], "bonding": "shortest distance across 1.82 Å (Ge–N, the film's atom first); contacts within 1.17 times their covalent radii and 0.7 Å of both atoms' shortest: Ge–N 1.1 per nm² at 1.82 Å, Pt–N 1.1 per nm² at 2.18 Å, Pt–P 1.1 per nm² at 2.57 Å, Pt–Ca 7.5 per nm² at 2.82–3.45 Å, Ge–Ca 8.5 per nm² at 2.93–3.40 Å", "structure": {"cell_A": [[4.697, 6.643, 0.0], [-9.395, 6.643, 0.0], [0.0, 0.0, 48.0]], "symbols": "Ca Ca P N Ca Ca Ca P N Ca Ca Ca P N Ca Ca Ca P N Ca Ca Ca P N Ca Ca Ca P N Ca Ca Ca P N Ca Ca Ca P N Ca Ca Ca P N Ca Ca Ca P N Ca Ca Ca P N Ca Ca Ca P N Ca Ca Ca P N Ca Ca Ca P N Ca Ca Ca P N Ca Ca Ca P N Ca Ca Ca P N Ca Ca Ca P N Ca Ca Ca P N Ca Ca Ca P N Ca Ca Ca P N Ca Pt Pt Ge Ge Ge Ge Pt Pt Pt Pt Ge Ge Ge Ge Pt Pt Pt Pt Ge Ge Ge Ge Pt Pt Pt Pt Ge Ge Ge Ge Pt Pt Pt Pt Ge Ge Ge Ge Pt Pt Pt Pt Ge Ge Ge Ge Pt Pt Pt Pt Ge Ge Ge Ge Pt Pt Pt Pt Ge Ge Ge Ge Pt Pt Pt Pt Ge Ge Ge Ge Pt Pt", "substrate_atoms": 105, "positions_from_the_learned_potential_A": [[-7.05, 5.43, 6.59], [-4.7, 9.73, 7.63], [-4.7, 6.52, 7.94], [-2.35, 10.11, 7.65], [-2.35, 8.06, 9.12], [-2.35, 11.34, 9.62], [-4.7, 6.69, 11.02], [-4.7, 9.92, 11.08], [-2.35, 6.62, 11.01], [-7.05, 4.98, 12.66], [-2.35, 8.3, 12.66], [-4.7, 9.96, 14.32], [-4.7, 6.64, 14.32], [-2.35, 9.96, 14.32], [-2.35, 8.3, 15.99], [-7.05, 4.98, 15.99], [-4.7, 6.64, 17.65], [-4.7, 9.96, 17.65], [-2.35, 6.64, 17.65], [-7.05, 4.98, 19.31], [-2.35, 8.3, 19.31], [-4.7, 9.96, 20.97], [-4.7, 6.64, 20.97], [-2.35, 9.96, 20.97], [-2.35, 8.3, 22.63], [-7.05, 4.98, 22.63], [-4.69, 6.52, 24.44], [-4.75, 9.98, 24.21], [-2.35, 6.62, 24.25], [-2.53, 11.51, 25.96], [-2.43, 8.14, 26.07], [-4.86, 10.0, 27.95], [-4.75, 6.93, 27.57], [-2.34, 9.9, 27.61], [-7.21, 6.83, 29.03], [2.34, 5.43, 6.59], [-0.0, 3.08, 7.63], [-4.7, 13.17, 7.94], [2.34, 3.47, 7.65], [-7.05, 8.06, 9.12], [2.35, 4.7, 9.62], [-0.0, 0.04, 11.02], [-0.01, 3.27, 11.08], [-7.05, 6.62, 11.01], [2.35, 4.98, 12.66], [-7.05, 8.3, 12.66], [0.0, 3.32, 14.32], [0.0, 0.0, 14.32], [2.35, 3.32, 14.32], [-7.05, 8.3, 15.99], [2.35, 4.98, 15.99], [0.0, 0.0, 17.65], [0.0, 3.32, 17.65], [-7.05, 6.64, 17.65], [2.35, 4.98, 19.31], [-7.05, 8.3, 19.31], [0.0, 3.32, 20.97], [0.0, 0.0, 20.97], [2.35, 3.32, 20.97], [-7.05, 8.3, 22.63], [2.35, 4.98, 22.63], [-4.72, 13.22, 24.23], [0.11, 3.21, 24.05], [-7.04, 6.62, 24.34], [2.16, 4.87, 25.8], [-7.25, 8.3, 26.03], [-0.29, 2.8, 28.55], [-4.79, 13.12, 27.21], [2.1, 3.29, 28.03], [1.8, 5.56, 28.81], [-2.35, 5.43, 6.59], [-0.0, 9.73, 7.63], [-0.01, 6.52, 7.94], [-2.35, 3.47, 7.65], [2.35, 8.06, 9.12], [-2.35, 4.7, 9.62], [-0.0, 6.69, 11.02], [-0.01, 9.92, 11.08], [2.35, 6.62, 11.01], [-2.35, 4.98, 12.66], [-2.35, 1.66, 12.66], [0.0, 9.96, 14.32], [0.0, 6.64, 14.32], [-2.35, 3.32, 14.32], [-2.35, 1.66, 15.99], [-2.35, 4.98, 15.99], [0.0, 6.64, 17.65], [-4.7, 3.32, 17.65], [2.35, 6.64, 17.65], [-2.35, 4.98, 19.31], [-2.35, 1.66, 19.31], [-4.7, 3.32, 20.97], [0.0, 6.64, 20.97], [-2.35, 3.32, 20.97], [-2.35, 1.66, 22.63], [-2.35, 4.98, 22.63], [0.02, 6.96, 24.19], [-4.72, 3.37, 24.12], [2.33, 6.62, 24.26], [-1.77, 4.73, 25.67], [2.47, 8.17, 26.13], [0.16, 9.83, 27.62], [-0.02, 6.74, 27.05], [-2.25, 3.51, 27.48], [-2.32, 5.57, 28.62], [-0.21, 6.37, 41.1], [-1.02, 1.89, 41.1], [2.26, 6.53, 41.41], [0.39, 3.88, 40.61], [-2.49, 3.12, 39.64], [0.31, 7.09, 38.86], [-1.14, 5.05, 38.71], [2.79, 7.27, 38.7], [-2.5, 3.12, 37.1], [1.43, 5.35, 37.11], [0.01, 3.34, 37.05], [2.83, 7.34, 36.24], [-0.03, 6.6, 35.47], [-1.88, 4.01, 34.68], [1.38, 8.64, 34.62], [0.65, 4.18, 34.6], [0.01, 6.75, 33.05], [-0.8, 2.28, 33.11], [2.49, 6.86, 32.95], [0.85, 3.93, 32.0], [-2.35, 3.28, 31.01], [0.56, 7.49, 30.61], [-0.8, 5.29, 30.93], [3.17, 7.47, 30.67], [-3.34, 8.58, 41.1], [-4.15, 4.11, 41.1], [-0.87, 8.75, 41.41], [-2.75, 6.09, 40.61], [-5.63, 5.34, 39.64], [-2.82, 9.3, 38.86], [-4.27, 7.27, 38.71], [-0.35, 9.49, 38.7], [-5.64, 5.33, 37.1], [-1.7, 7.56, 37.11], [-3.13, 5.56, 37.05], [-0.3, 9.55, 36.24], [-3.16, 8.82, 35.47], [-5.03, 6.16, 34.65], [-1.78, 10.8, 34.61], [-2.55, 6.41, 34.56], [-3.17, 8.82, 32.98], [-3.84, 4.47, 32.96], [-0.67, 9.12, 32.95], [-2.67, 6.56, 31.91], [-5.31, 5.64, 31.19], [-2.34, 9.26, 29.32], [-4.13, 7.56, 29.99], [-0.25, 9.84, 30.61], [2.92, 4.15, 41.1], [-7.28, 6.32, 41.1], [-4.0, 10.96, 41.41], [-5.88, 8.31, 40.61], [0.64, 0.91, 39.64], [3.44, 4.87, 38.86], [2.0, 2.84, 38.71], [-3.48, 11.7, 38.7], [0.63, 0.9, 37.1], [-4.83, 9.77, 37.11], [-6.26, 7.77, 37.05], [-3.44, 11.76, 36.24], [-6.29, 11.03, 35.47], [-8.14, 8.36, 34.69], [-4.89, 13.0, 34.6], [-5.66, 8.59, 34.57], [3.09, 4.41, 32.95], [-7.03, 6.66, 32.92], [-3.78, 11.27, 33.0], [-5.51, 8.56, 31.98], [0.83, 1.32, 31.39], [-5.26, 11.73, 30.59], [-6.87, 9.73, 30.25], [-2.83, 11.19, 30.75]], "relaxed_positions_A": [[-7.05, 5.43, 6.59], [-4.7, 9.73, 7.63], [-4.7, 6.52, 7.94], [-2.35, 10.11, 7.65], [-2.35, 8.06, 9.12], [-2.35, 11.34, 9.62], [-4.7, 6.69, 11.02], [-4.7, 9.92, 11.08], [-2.35, 6.62, 11.01], [-7.05, 4.98, 12.66], [-2.35, 8.3, 12.66], [-4.7, 9.96, 14.32], [-4.7, 6.64, 14.32], [-2.35, 9.96, 14.32], [-2.35, 8.3, 15.99], [-7.05, 4.98, 15.99], [-4.7, 6.64, 17.65], [-4.7, 9.96, 17.65], [-2.35, 6.64, 17.65], [-7.05, 4.98, 19.31], [-2.35, 8.3, 19.31], [-4.7, 9.96, 20.97], [-4.7, 6.64, 20.97], [-2.35, 9.96, 20.97], [-2.35, 8.3, 22.63], [-7.05, 4.98, 22.63], [-4.7, 6.52, 24.4], [-4.79, 9.97, 24.31], [-2.34, 6.61, 24.28], [-2.56, 11.5, 25.97], [-2.43, 8.14, 26.06], [-4.85, 9.95, 27.92], [-4.72, 6.9, 27.66], [-2.36, 9.87, 27.61], [-7.21, 6.94, 29.04], [2.34, 5.43, 6.59], [-0.0, 3.08, 7.63], [-4.7, 13.17, 7.94], [2.34, 3.47, 7.65], [-7.05, 8.06, 9.12], [2.35, 4.7, 9.62], [-0.0, 0.04, 11.02], [-0.01, 3.27, 11.08], [-7.05, 6.62, 11.01], [2.35, 4.98, 12.66], [-7.05, 8.3, 12.66], [0.0, 3.32, 14.32], [0.0, 0.0, 14.32], [2.35, 3.32, 14.32], [-7.05, 8.3, 15.99], [2.35, 4.98, 15.99], [0.0, 0.0, 17.65], [0.0, 3.32, 17.65], [-7.05, 6.64, 17.65], [2.35, 4.98, 19.31], [-7.05, 8.3, 19.31], [0.0, 3.32, 20.97], [0.0, 0.0, 20.97], [2.35, 3.32, 20.97], [-7.05, 8.3, 22.63], [2.35, 4.98, 22.63], [-4.72, 13.25, 24.22], [0.11, 3.2, 24.11], [-7.05, 6.62, 24.39], [2.18, 4.9, 25.76], [-7.24, 8.3, 26.02], [-0.33, 2.75, 28.57], [-4.85, 13.08, 27.29], [2.09, 3.13, 28.17], [1.83, 5.52, 28.8], [-2.35, 5.43, 6.59], [-0.0, 9.73, 7.63], [-0.01, 6.52, 7.94], [-2.35, 3.47, 7.65], [2.35, 8.06, 9.12], [-2.35, 4.7, 9.62], [-0.0, 6.69, 11.02], [-0.01, 9.92, 11.08], [2.35, 6.62, 11.01], [-2.35, 4.98, 12.66], [-2.35, 1.66, 12.66], [0.0, 9.96, 14.32], [0.0, 6.64, 14.32], [-2.35, 3.32, 14.32], [-2.35, 1.66, 15.99], [-2.35, 4.98, 15.99], [0.0, 6.64, 17.65], [-4.7, 3.32, 17.65], [2.35, 6.64, 17.65], [-2.35, 4.98, 19.31], [-2.35, 1.66, 19.31], [-4.7, 3.32, 20.97], [0.0, 6.64, 20.97], [-2.35, 3.32, 20.97], [-2.35, 1.66, 22.63], [-2.35, 4.98, 22.63], [0.01, 6.94, 24.18], [-4.72, 3.35, 24.19], [2.33, 6.63, 24.27], [-1.78, 4.73, 25.69], [2.44, 8.18, 26.12], [0.13, 9.87, 27.6], [-0.02, 6.73, 27.1], [-2.27, 3.52, 27.53], [-2.3, 5.57, 28.65], [-0.18, 6.37, 41.14], [-0.99, 1.89, 41.14], [2.29, 6.53, 41.44], [0.41, 3.88, 40.64], [-2.47, 3.13, 39.68], [0.34, 7.09, 38.89], [-1.11, 5.05, 38.74], [2.81, 7.27, 38.73], [-2.48, 3.12, 37.14], [1.46, 5.35, 37.14], [0.03, 3.34, 37.08], [2.86, 7.34, 36.28], [0.0, 6.6, 35.5], [-1.84, 4.03, 34.7], [1.44, 8.66, 34.67], [0.69, 4.21, 34.64], [0.08, 6.79, 33.1], [-0.77, 2.26, 33.15], [2.53, 6.88, 32.94], [0.86, 3.96, 32.06], [-2.29, 3.28, 31.08], [0.57, 7.49, 30.57], [-0.8, 5.32, 31.02], [3.17, 7.43, 30.64], [-3.31, 8.58, 41.14], [-4.12, 4.11, 41.14], [-0.84, 8.75, 41.44], [-2.72, 6.09, 40.64], [-5.6, 5.34, 39.68], [-2.79, 9.3, 38.89], [-4.24, 7.27, 38.74], [-0.32, 9.49, 38.73], [-5.61, 5.33, 37.14], [-1.67, 7.56, 37.14], [-3.1, 5.56, 37.08], [-0.28, 9.55, 36.28], [-3.13, 8.82, 35.5], [-5.0, 6.18, 34.68], [-1.73, 10.84, 34.65], [-2.52, 6.42, 34.57], [-3.12, 8.84, 33.02], [-3.8, 4.41, 32.94], [-0.64, 9.12, 32.98], [-2.67, 6.57, 31.95], [-5.3, 5.63, 31.24], [-2.36, 9.26, 29.33], [-4.13, 7.57, 30.07], [-0.3, 9.81, 30.62], [2.95, 4.15, 41.14], [-7.26, 6.32, 41.14], [-3.98, 10.96, 41.44], [-5.85, 8.31, 40.64], [0.67, 0.91, 39.68], [3.47, 4.87, 38.89], [2.02, 2.84, 38.74], [-3.45, 11.7, 38.73], [0.66, 0.9, 37.14], [-4.81, 9.78, 37.14], [-6.23, 7.77, 37.08], [-3.41, 11.76, 36.28], [-6.26, 11.03, 35.5], [-8.12, 8.39, 34.73], [-4.85, 13.02, 34.63], [-5.63, 8.61, 34.59], [3.14, 4.44, 32.98], [-7.03, 6.65, 32.95], [-3.73, 11.27, 33.0], [-5.51, 8.57, 32.01], [0.83, 1.33, 31.43], [-5.24, 11.74, 30.59], [-6.88, 9.79, 30.31], [-2.82, 11.22, 30.72]], "largest_force_eV_per_A": 0.028}, "notes_on_the_results": {"warnings": ["Alone, the slab of Ca₃PN has states deep in its gap, as a face that isn't fully reconstructed does. Its bare levels, the dipole and the work may therefore be far from a real surface's, and so may the line-up where the crystals hardly bond.", "The Fermi level has reached r²SCAN's own valence band, whose carriers hold it back, so the barriers are less sure. The edges are read just behind the relaxed atoms.", "The joined cell has rearranged, moving an atom of Ca in Ca₃PN by 2.0 Å and an atom of Ge in PtGe by 1.3 Å, and another search could end elsewhere."]}, "run_times": ["structure search with the learned potential PET-MAD and D3 (177 atoms): 482 s on 16 vCPUs (AMD EPYC).", "r²SCAN+rVV10 potentials and edges of a bulk crystal in our DFT code (5 atoms): 4 s on 16 vCPUs (AMD EPYC).", "HSE06 band edges of a bulk crystal in our DFT code (5 atoms): 7 s on 16 vCPUs (AMD EPYC).", "r²SCAN+rVV10 relaxation of a slab in our DFT code, 5 runs (72 to 177 atoms): 80 to 1,971 s each on 16 vCPUs (AMD EPYC, Intel Xeon).", "r²SCAN+rVV10 single point of a slab in our DFT code, 2 runs (177 atoms): 534 to 605 s each on 60 vCPUs (Intel Xeon).", "r²SCAN+rVV10 single point of a slab in our DFT code, 3 runs (72 to 105 atoms): 78 to 156 s each on 16 vCPUs (AMD EPYC)."]}